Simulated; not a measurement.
{"formula": "La6RhBr10", "space_group": "P-1", "property": "a calculation that gave no result", "of": {"calculation": "a fit to the energies of spin orders", "settings": {"transition": "Curie"}}, "method": {"name": "a fit to the energies of spin orders, for the crystal as relaxed in r²SCAN+rVV10", "program": "The DFT code for the ground state"}, "notes": ["The remaining notes are on the crystal's structure and ground state.", "r²SCAN+rVV10 can choose the wrong magnetic order, or give one to a crystal that really has none."], "caution": "The crystal's structure or ground state is in some doubt; see the notes after the results.", "structure": {"cell": {"a": 7.728, "b": 9.489, "c": 9.572, "alpha": 111.23, "beta": 97.37, "gamma": 108.11}, "sites": [["La", "2i", 0.0159, 0.6945, 0.8959], ["La", "2i", 0.1354, 0.049, 0.7475], ["La", "2i", 0.3866, 0.1599, 0.2034], ["Rh", "1a", 0, 0, 0], ["Br", "2i", 0.0987, 0.3746, 0.8321], ["Br", "2i", 0.1811, 0.723, 0.6278], ["Br", "2i", 0.2641, 0.0677, 0.4548], ["Br", "2i", 0.3897, 0.491, 0.2868], ["Br", "2i", 0.4423, 0.8246, 0.0766]], "relaxed_in": "r²SCAN+rVV10", "starting_structure": "a guess, made by putting other elements into another crystal's structure, and relaxing or resizing it with learned potentials"}, "ground_state": {"method": "r²SCAN+rVV10", "program": "dft", "energy_above_hull_meV_per_atom": 38, "magnetic_order": "ferromagnetic", "kind_of_order_is_decided_in_this_method": false}, "notes_on_the_results": {"notes": ["The calculation in r²SCAN+rVV10 gave no ordering temperature. The couplings were to be fitted to the energies of collinear orders. 15 runs were made, in cells of up to 34 atoms, of which 13 are left out, for moments that changed their sizes or directions. The k-meshes have 18 to 36 points. That leaves too few to fix the couplings, so there are no values. Spins that turn over or change size with their order don't follow a Heisenberg model.", "The remaining notes are on the crystal's structure and ground state.", "The magnetic order is undecided, since a rougher run with opposed spins, which are slight within the atomic spheres, ended near or below parallel spins and wasn't followed up.", "In r²SCAN+rVV10, a gap as narrow as this crystal's is often half the real one, or less."]}, "run_times": {"this_calculation": ["r²SCAN+rVV10 single point, 15 runs (spin-polarised): from 16 s to 58 s (both of those: 34 atoms, 18 k-points) on 16 vCPUs, summing to 10 min."]}}